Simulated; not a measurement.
{"material": "P3₁21 BiPO₄(10-10) on P-3m1 HfS₂(0001)", "family": "junctions of semiconductors and insulators", "design": {"substrate": "HfS2", "film": "BiPO4", "fit": 1}, "method": "One abrupt interface between two stoichiometric slabs in vacuum, at 0 K, with the film strained to the substrate. Indices are on the axes of each space group's standard setting. Each crystal was relaxed beforehand in r²SCAN+rVV10 in VASP. The learned potential PET-MAD ranked its faces and endings, and with D3 chose the arrangement, and but for magnetic metals and some other magnets set the film's thinning and inner displacements and each slab's far face, which DFT holds as they are. r²SCAN+rVV10 in our DFT code (PAW, 480 eV, dipole correction) relaxed up to 6 Å on each side of the interface, and the same atoms of each slab alone, for up to three pairs of endings. The values are those of the pair with the highest work of separation less the cost of its two cuts, which is the potential's less what the bare slabs gain in DFT. That pair's bare substrate is then looked up in a table, made once beforehand, of the slabs that this library's calculations relaxed for the same cut of that face. The lowest in the same cell and on the same k-mesh is taken, unless one on another mesh, or in a smaller cell that tiles this one, is clearly lower. Any with more paired anions is passed over. Here that gives none that is over 0.05 J/m² lower than the search's own. The bare film is the search's own, and may not be its lowest. The film is then joined to the relaxed bare substrate again, as it is wherever under 0.5 J/m² of work is left. On that build the new cell ends 0.36 J/m² below the first, so it's reported, and its positions from the learned potential are that placing's. The single points of both bare slabs are then that build's too, as are the bulk runs that line the slabs up. HSE06's edges are from an earlier build, and keep the places that they have there against the middle of r²SCAN+rVV10's gap. Band edges are those of the unstrained bulk crystals in HSE06, plus any spin–orbit shift, lined up by the atoms' potentials in each slab's middle, and followed to the interface along any field there. The spin–orbit shifts of BiPO₄ are HSE06's own, on that build. They're how far the whole zone's edges move, against the mean potential, when the coupling is turned on. The spin–orbit shifts of HfS₂ are from r²SCAN in VASP.", "check_against_measurements": {"summary": "The valence offsets were compared with published measurements on 103 pairs, whatever face was measured, and the conduction offsets on 40, many of them derived from measured gaps. They were 0.91 and 0.93 eV off (root mean square). Half of the valence offsets were within 0.38 eV, but 19 missed by over 1 eV, and the worst by 3.9 eV. Sorted afterwards, those with a face that is said to be made neutral by a partly filled plane, or with a warning of a field, did no better than predicting no change, and those with a gap of over 6 eV were about 1.2 eV off. The work and the dipole are unchecked. About a fifth of the library was added after this comparison: most of its magnets, ordered alloys and semimetals, every crystal of over 24 atoms, and those with Pr, Nd or a noble gas.", "properties": {"valence offset": {"bar": "missed, with a mean error in a change of 0.92 eV, against a bar of 0.35 and 1.76 for predicting no change", "least_change_taken_as_resolved": "0.95 eV"}, "conduction offset": {"bar": "missed, with a mean error in a change of 0.70 eV, against a bar of 0.35 and 1.42 for predicting no change", "least_change_taken_as_resolved": "0.95 eV"}}}, "warnings": ["Nothing tests how far the two crystals would react in time, or whether this interface could be grown. Other faces, endings or oxygen contents can give very different values."], "caution": "Some of these results are doubtful; see the notes after them.", "substrate": {"formula": "HfS2", "space_group": "P-3m1", "lattice_lengths_A": [3.63, 3.63, 5.885], "face": "(0001)", "cells_in_the_ending": 1, "outer_planes_before_relaxing": "S, Hf at 1.4 Å, S at 2.9 Å", "on_the_relaxed_bare_face": "each element's outermost atom lies at a depth of 0.0 Å for S and 1.4 Å for Hf", "hse06_gap_eV": 1.85, "r2scan_rvv10_gap_without_spin_orbit_coupling_eV": 1.33, "spin_orbit_coupling_included": true, "bare_ionisation_energy_eV": 6.81, "bare_electron_affinity_eV": 4.96}, "film": {"formula": "BiPO4", "space_group": "P3_121", "lattice_lengths_A": [6.953, 6.953, 6.444], "face": "(10-10)", "cells_in_the_ending": 1, "outer_planes_before_relaxing": "O, BiO at 0.8 Å, PO at 1.3 Å, O at 2.4 Å (the cut goes through a plane of Bi₂PO₂, and leaves it partly filled, with BiPO)", "on_the_relaxed_bare_face": "each element's outermost atom lies at a depth of 0.0 Å for O, 1.0 Å for P and 1.4 Å for Bi", "note": "The lattice lengths are the unstrained crystal's, and the bare levels the strained film's.", "hse06_gap_eV": 4.91, "r2scan_rvv10_gap_without_spin_orbit_coupling_eV": 4.89, "spin_orbit_coupling_included": true, "bare_ionisation_energy_eV": 8.93, "bare_electron_affinity_eV": 4.02}, "fit": "1 cell of BiPO₄(10-10) on 4 of HfS₂(0001), with [0001] along [1-100], in 45.6 Å² and 102 atoms; the film is strained by +4.4% and −2.4% in the plane and −0.4% along its normal", "values": {"valence_offset_eV": null, "conduction_offset_eV": null, "work_of_separation_J_per_m2": null, "shortest_distance_across_A": 2.94, "interface_dipole_eV": null, "alignment": null}, "standard_errors": {}, "definitions": {"valence_offset_eV": "The film's valence edge less the substrate's.", "conduction_offset_eV": "The film's conduction edge less the substrate's.", "work_of_separation_J_per_m2": "The energy to part the interface into two relaxed slabs, with the film still strained.", "shortest_distance_across_A": "The shortest distance between an atom of the substrate and one of the film.", "interface_dipole_eV": "How far joining raises the film's levels against the substrate's, from where a common vacuum level puts them."}, "search": ["HfS₂ ends, before relaxing and in one cell of its face, in S, Hf at 1.4 Å, S at 2.9 Å", "BiPO₄ ends, before relaxing and in one cell of its face, in O, BiO at 0.8 Å, PO at 1.3 Å, O at 2.4 Å (the cut goes through a plane of Bi₂PO₂, and leaves it partly filled, with BiPO)", "BiPO₄ is chiral, and the search may have laid it in either hand"], "other_endings": [], "bonding": "shortest distance across 2.94 Å (O–S, the film's atom first); contacts within 1.17 times their covalent radii and 0.7 Å of both atoms' shortest: none", "structure": {"cell_A": [[0.0, 6.287, 0.0], [-7.26, 0.0, 0.0], [0.0, 0.0, 53.76]], "symbols": "S Hf S S Hf S S Hf S S Hf S S Hf S S Hf S S Hf S S Hf S S Hf S S Hf S S Hf S S Hf S S Hf S S Hf S S Hf S S Hf S O O Bi P O O O O Bi P O O O O O P Bi O O Bi P O O O O O Bi P O O O O O P Bi O O Bi P O O O O O Bi P O O O O P Bi O O", "substrate_atoms": 48, "positions_from_the_learned_potential_A": [[-1.82, 1.04, 6.92], [-3.64, 6.27, 8.36], [-3.63, 2.09, 9.79], [-1.81, 1.05, 12.8], [-3.63, 6.29, 14.24], [-3.63, 2.1, 15.68], [-1.81, 1.05, 18.69], [-3.63, 6.29, 20.13], [-3.63, 2.1, 21.56], [-1.81, 1.05, 24.55], [-3.63, 0.01, 25.98], [-3.63, 2.1, 27.42], [-3.63, 4.18, 6.92], [-5.45, 3.13, 8.36], [-5.45, 5.23, 9.79], [-3.63, 4.19, 12.8], [-5.44, 3.14, 14.24], [-5.44, 5.24, 15.68], [-3.63, 4.19, 18.69], [-5.44, 3.14, 20.13], [-5.44, 5.24, 21.56], [-3.63, 4.2, 24.55], [-5.44, 3.15, 25.98], [-5.44, 5.25, 27.42], [-5.45, 1.04, 6.92], [-0.01, 6.27, 8.36], [-0.0, 2.09, 9.79], [-5.44, 1.05, 12.8], [0.0, 0.0, 14.24], [-7.26, 2.1, 15.68], [-5.44, 1.05, 18.69], [0.0, 0.0, 20.13], [-7.26, 2.1, 21.56], [-5.44, 1.05, 24.55], [0.0, 0.01, 25.98], [-7.26, 2.1, 27.42], [-0.0, 4.18, 6.92], [-1.82, 3.13, 8.36], [-1.82, 5.23, 9.79], [0.0, 4.19, 12.8], [-1.81, 3.14, 14.24], [-1.81, 5.24, 15.68], [0.0, 4.19, 18.69], [-1.81, 3.14, 20.13], [-1.81, 5.24, 21.56], [-7.26, 4.2, 24.55], [-1.81, 3.15, 25.98], [-1.81, 5.25, 27.42], [-5.72, 3.73, 46.79], [-0.24, 5.63, 46.84], [-6.81, 1.19, 45.94], [-6.56, 4.66, 46.0], [-5.8, 5.77, 45.11], [-0.19, 3.78, 45.04], [-2.73, 5.57, 44.21], [-1.11, 1.27, 44.41], [-1.61, 3.68, 43.39], [-1.91, 0.3, 43.47], [-0.88, 5.72, 42.67], [-2.67, 1.26, 42.55], [-7.04, 3.42, 42.0], [-2.8, 3.69, 41.26], [-5.35, 1.74, 41.07], [-6.63, 2.56, 40.79], [-6.88, 5.7, 40.55], [-4.13, 5.68, 40.44], [-0.48, 1.55, 40.42], [-3.24, 1.53, 40.33], [-3.01, 4.68, 40.1], [-1.75, 5.51, 39.8], [-6.42, 3.55, 39.63], [-3.41, 3.8, 38.9], [-6.35, 5.89, 38.36], [-4.6, 1.46, 38.22], [-5.16, 3.61, 37.44], [-5.48, 0.47, 37.44], [-4.58, 5.77, 36.67], [-6.36, 1.34, 36.53], [-3.42, 3.43, 35.99], [-6.41, 3.68, 35.25], [-1.73, 1.74, 35.07], [-3.0, 2.56, 34.79], [-3.25, 5.7, 34.55], [-0.5, 5.68, 34.45], [-4.11, 1.55, 34.43], [-6.87, 1.53, 34.33], [-6.71, 4.62, 34.09], [-5.41, 5.41, 33.66], [-2.79, 3.56, 33.64], [-7.18, 3.72, 32.95], [-2.94, 5.86, 32.15], [-1.24, 1.43, 32.49], [-1.65, 3.29, 31.36], [-1.8, 0.39, 31.46], [-0.66, 5.69, 31.08], [-2.28, 1.25, 30.32], [-6.92, 3.04, 30.36], [-5.71, 1.42, 31.98], [-5.6, 2.29, 30.65], [-5.59, 5.72, 31.03], [-5.41, 1.12, 29.62], [-4.47, 3.3, 30.74]], "relaxed_positions_A": [[-1.82, 1.04, 6.92], [-3.64, 6.27, 8.36], [-3.63, 2.09, 9.79], [-1.81, 1.05, 12.8], [-3.63, 6.29, 14.24], [-3.63, 2.1, 15.68], [-1.81, 1.05, 18.69], [-3.63, 6.29, 20.13], [-3.63, 2.1, 21.56], [-1.85, 0.97, 24.58], [-3.66, -0.04, 26.05], [-3.65, 2.06, 27.43], [-3.63, 4.18, 6.92], [-5.45, 3.13, 8.36], [-5.45, 5.23, 9.79], [-3.63, 4.19, 12.8], [-5.44, 3.14, 14.24], [-5.44, 5.24, 15.68], [-3.63, 4.19, 18.69], [-5.44, 3.14, 20.13], [-5.44, 5.24, 21.56], [-3.68, 4.16, 24.58], [-5.48, 3.08, 26.01], [-5.49, 5.17, 27.5], [-5.45, 1.04, 6.92], [-0.01, 6.27, 8.36], [-0.0, 2.09, 9.79], [-5.44, 1.05, 12.8], [0.0, 0.0, 14.24], [-7.26, 2.1, 15.68], [-5.44, 1.05, 18.69], [0.0, 0.0, 20.13], [-7.26, 2.1, 21.56], [-5.48, 0.97, 24.6], [-0.04, -0.05, 26.04], [-7.31, 2.05, 27.43], [-0.0, 4.18, 6.92], [-1.82, 3.13, 8.36], [-1.82, 5.23, 9.79], [0.0, 4.19, 12.8], [-1.81, 3.14, 14.24], [-1.81, 5.24, 15.68], [0.0, 4.19, 18.69], [-1.81, 3.14, 20.13], [-1.81, 5.24, 21.56], [-7.29, 4.16, 24.57], [-1.85, 3.09, 25.98], [-1.85, 5.17, 27.48], [-5.71, 3.76, 46.75], [-0.23, 5.67, 46.79], [-6.8, 1.22, 45.9], [-6.55, 4.7, 45.95], [-5.79, 5.8, 45.07], [-0.18, 3.81, 45.0], [-2.72, 5.6, 44.17], [-1.1, 1.31, 44.37], [-1.6, 3.71, 43.35], [-1.9, 0.33, 43.42], [-0.88, 5.75, 42.63], [-2.66, 1.29, 42.51], [-7.03, 3.45, 41.96], [-2.79, 3.72, 41.21], [-5.34, 1.77, 41.03], [-6.63, 2.59, 40.74], [-6.87, 5.73, 40.5], [-4.12, 5.71, 40.4], [-0.47, 1.58, 40.38], [-3.23, 1.56, 40.29], [-3.0, 4.71, 40.05], [-1.74, 5.54, 39.76], [-6.41, 3.58, 39.59], [-3.4, 3.83, 38.85], [-6.34, 5.92, 38.31], [-4.6, 1.49, 38.18], [-5.16, 3.64, 37.4], [-5.47, 0.5, 37.39], [-4.57, 5.8, 36.63], [-6.35, 1.38, 36.49], [-3.42, 3.46, 35.94], [-6.4, 3.71, 35.2], [-1.72, 1.77, 35.03], [-3.0, 2.59, 34.75], [-3.24, 5.73, 34.51], [-0.49, 5.71, 34.4], [-4.1, 1.58, 34.38], [-6.86, 1.56, 34.29], [-6.7, 4.66, 34.05], [-5.4, 5.43, 33.62], [-2.77, 3.6, 33.59], [-7.18, 3.75, 32.91], [-2.92, 5.89, 32.07], [-1.24, 1.46, 32.44], [-1.64, 3.34, 31.32], [-1.78, 0.43, 31.4], [-0.64, 5.73, 31.03], [-2.23, 1.29, 30.25], [-6.84, 3.11, 30.38], [-5.71, 1.41, 31.99], [-5.55, 2.32, 30.7], [-5.57, 5.71, 30.97], [-5.34, 1.18, 29.66], [-4.41, 3.31, 30.84]], "largest_force_eV_per_A": 0.107}, "notes_on_the_results": {"warnings": ["BiPO₄'s bare levels, and so the dipole, are those of its partly filled plane, and may be far from a real surface's. So may the line-up, where the crystals hardly bond.", "The joined cell has rearranged, moving an atom of O in BiPO₄ by 3.0 Å, and another search could end elsewhere.", "Alone, the slab of BiPO₄ has rearranged, moving an atom of O by 2.9 Å, much as in the joined cell. Its bare levels are that slab's, and the work is measured against it.", "The comparison with measurements had each search's own bare slabs and joined cell, so it doesn't test a work that is found this way.", "The comparison with measurements had no search of the whole zone, and took every spin–orbit shift from r²SCAN, so it doesn't test how the edges of BiPO₄ are found here."], "why_null": "Values of valence_offset_eV, conduction_offset_eV, work_of_separation_J_per_m2, interface_dipole_eV and alignment that aren't known to be sound are left out."}, "run_times": ["structure search with the learned potential PET-MAD and D3 (102 atoms): 353 s on 16 vCPUs (AMD EPYC).", "r²SCAN+rVV10 potentials and edges of a bulk crystal in our DFT code, 2 runs (3 to 18 atoms): 5 to 7 s each on 16 vCPUs (AMD EPYC).", "HSE06 band edges of a bulk crystal in our DFT code, 2 runs (3 to 18 atoms): 8 to 23 s each on 16 vCPUs (AMD EPYC).", "r²SCAN+rVV10 relaxation of a slab in our DFT code, 3 runs (48 to 102 atoms): 17 to 629 s each on 16 vCPUs (AMD EPYC, Intel Xeon).", "r²SCAN+rVV10 single point of a slab in our DFT code, 3 runs (48 to 102 atoms): 15 to 196 s each on 16 vCPUs (AMD EPYC, Intel Xeon).", "r²SCAN+rVV10 single point of a slab in our DFT code, 2 runs (102 atoms): 234 to 281 s each on 16 vCPUs (Intel Xeon).", "r²SCAN+rVV10 single point of a slab in our DFT code, 2 runs (48 to 54 atoms): 62 to 79 s each on 8 vCPUs (Intel Xeon).", "potentials and band edges of a bulk crystal in our DFT code, in r²SCAN+rVV10, 2 runs (3 to 18 atoms): 7 to 8 s each on 16 vCPUs (AMD EPYC, Intel Xeon).", "search of a film's placings with the learned potential PET-MAD and D3 (102 atoms): 48 s on 16 vCPUs (Intel Xeon).", "r²SCAN+rVV10 relaxation of a slab in our DFT code (102 atoms): 827 s on 16 vCPUs (Intel Xeon).", "HSE06 band edges of HfS₂, at listed points and over the zone, in our DFT code (3 atoms): 14 s on 16 vCPUs (AMD EPYC).", "HSE06 band edges of BiPO₄, at listed points and over the zone, in our DFT code (18 atoms): 28 s on 16 vCPUs (AMD EPYC).", "HSE06 band edges of BiPO₄ over the zone, without and with spin–orbit coupling, each started from r²SCAN, in our DFT code (18 atoms): 442 s on 16 vCPUs (Intel Xeon)."]}